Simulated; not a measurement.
{"material": "amorphous Si₈₇Sc₁₃ oxynitride with 23% N", "family": "silicate, aluminate and oxynitride glasses", "design": {"Al": 0, "Mg": 0, "Sr": 0, "La": 0, "Y": 0, "Sc": 13, "Ta": 0, "Ti": 0, "nitrogen": 23}, "nominal_atomic_percent": {"Si": 31.8, "Sc": 4.75, "O": 48.85, "N": 14.59}, "method": "One small cell of this glass, which a learned potential quenched from the melt. r²SCAN in the DFT code relaxed the atoms without spin, in a cell whose volume the potential had set, and HSE06 was run on the result. A gap lies between a cell's highest filled and lowest empty levels at Γ, so tail and defect states count. The formation energy is from the elements' crystals and O₂ and N₂ molecules, with no correction. The quench is many orders of magnitude faster than any real melt's, and the glass has no hydrogen or pores, so a deposited film may be denser or lighter. This composition may crystallise, unmix or lose nitrogen when it is really melted.", "check_against_measurements": "None of these values has been checked against measurements.", "atoms_in_the_cell": {"N": 12, "O": 40, "Sc": 4, "Si": 26}, "shows_crystalline_order": false, "formation_energy_ev_per_atom": -2.517, "r2scan_gap_ev": 3.623, "hse06_gap_ev": 4.763, "relaxation": {"converged": true, "steps": 12, "energy_change_ev": -0.169, "largest_force_left_ev_per_angstrom": 0.049}, "structure_from_the_learned_potential": {"cubic_cell_side_angstrom": 10.283, "positions_angstrom": {"N": [[9.59, 9.978, 3.376], [4.911, 0.588, 4.673], [0.222, 3.403, 0.353], [6.195, 5.008, 10.055], [7.837, 9.518, 0.854], [5.396, 7.106, 6.292], [0.005, 9.3, 0.675], [6.957, 5.442, 7.77], [7.751, 1.522, 4.735], [0.095, 2.254, 4.019], [1.348, 1.133, 1.875], [4.536, 3.72, 8.258]], "O": [[3.988, 5.287, 0.928], [8.024, 3.709, 3.254], [3.07, 2.377, 3.989], [4.441, 8.267, 4.058], [7.152, 5.976, 4.865], [4.28, 6.417, 8.537], [9.474, 1.136, 9.443], [5.901, 7.402, 1.186], [1.367, 5.807, 0.612], [9.042, 9.871, 6.048], [7.038, 9.256, 4.363], [3.887, 8.985, 7.87], [5.993, 5.234, 2.568], [5.561, 9.761, 2.258], [9.205, 4.01, 5.543], [8.229, 3.383, 9.122], [4.406, 1.216, 8.829], [8.741, 7.614, 2.63], [2.896, 2.757, 0.452], [0.431, 8.201, 7.193], [8.276, 7.461, 6.61], [0.183, 3.082, 7.79], [8.677, 9.146, 8.573], [2.61, 9.961, 10.022], [5.311, 9.435, 9.987], [0.505, 5.593, 7.051], [2.138, 8.957, 2.167], [0.627, 7.018, 4.786], [9.011, 5.646, 9.978], [3.71, 4.894, 4.54], [1.986, 0.158, 4.485], [9.778, 5.247, 2.289], [1.536, 3.928, 5.47], [2.857, 6.555, 2.831], [5.755, 3.188, 4.286], [5.942, 2.8, 1.626], [5.878, 2.006, 6.687], [2.696, 7.189, 6.398], [2.046, 4.067, 2.513], [3.283, 1.679, 6.512]], "Sc": [[9.046, 6.123, 3.84], [5.053, 6.284, 4.367], [2.32, 8.154, 3.855], [4.73, 3.029, 0.022]], "Si": [[1.575, 9.909, 1.019], [4.01, 9.93, 9.19], [10.162, 5.076, 0.757], [8.889, 2.814, 4.366], [5.486, 9.502, 3.851], [9.131, 9.017, 1.981], [2.547, 3.863, 4.224], [2.539, 5.523, 1.684], [4.101, 7.466, 7.279], [6.102, 1.808, 5.095], [6.203, 9.022, 0.976], [0.284, 4.075, 6.487], [9.05, 9.916, 9.941], [1.535, 2.709, 1.268], [9.168, 8.691, 7.125], [3.288, 1.122, 4.961], [8.371, 10.204, 4.605], [7.734, 4.923, 9.229], [5.547, 5.843, 1.086], [0.659, 0.837, 3.454], [6.974, 6.508, 6.42], [6.444, 3.634, 2.883], [9.721, 2.724, 9.231], [1.063, 6.956, 6.367], [4.486, 2.23, 7.5], [5.348, 5.167, 8.451]]}}, "structure_relaxed_by_dft": {"cubic_cell_side_angstrom": 10.283, "positions_angstrom": {"N": [[9.622, 10.013, 3.338], [4.9, 0.58, 4.601], [0.263, 3.426, 0.326], [6.074, 4.914, 10.107], [7.892, 9.55, 0.855], [5.369, 7.08, 6.302], [0.064, 9.308, 0.664], [6.878, 5.428, 7.843], [7.777, 1.496, 4.721], [0.128, 2.29, 4.013], [1.38, 1.166, 1.836], [4.555, 3.611, 8.283]], "O": [[3.917, 5.689, 1.145], [8.049, 3.681, 3.247], [3.089, 2.439, 3.982], [4.463, 8.204, 3.96], [7.213, 5.993, 4.942], [4.198, 6.332, 8.513], [9.551, 1.166, 9.472], [6.073, 7.378, 1.154], [1.327, 5.834, 0.523], [9.054, 9.785, 5.995], [7.034, 9.255, 4.298], [3.857, 8.909, 7.874], [6.045, 5.214, 2.575], [5.568, 9.747, 2.193], [9.206, 3.988, 5.561], [8.226, 3.368, 9.132], [4.473, 1.121, 8.772], [8.768, 7.64, 2.623], [2.989, 2.794, 0.435], [0.399, 8.187, 7.332], [8.216, 7.458, 6.77], [0.195, 3.075, 7.768], [8.644, 9.252, 8.576], [2.679, 9.978, 10.03], [5.365, 9.357, 9.942], [0.442, 5.585, 7.094], [2.243, 8.998, 2.171], [0.479, 7.13, 4.901], [8.914, 5.632, 10.054], [3.735, 4.964, 4.381], [1.998, 0.182, 4.449], [9.836, 5.247, 2.293], [1.572, 4.048, 5.455], [2.231, 6.524, 2.996], [5.779, 3.177, 4.289], [5.978, 2.743, 1.636], [5.888, 1.97, 6.649], [2.633, 7.169, 6.389], [2.041, 4.067, 2.434], [3.287, 1.651, 6.472]], "Sc": [[9.099, 6.177, 3.824], [5.171, 6.282, 4.392], [2.276, 8.199, 3.892], [4.839, 2.801, 10.274]], "Si": [[1.643, 9.919, 1.021], [4.044, 9.853, 9.171], [10.145, 5.079, 0.745], [8.911, 2.811, 4.371], [5.477, 9.484, 3.785], [9.182, 9.035, 1.963], [2.545, 3.933, 4.163], [2.398, 5.643, 1.716], [4.04, 7.393, 7.269], [6.12, 1.779, 5.059], [6.274, 9.003, 0.946], [0.296, 4.078, 6.472], [9.1, 9.953, 9.949], [1.608, 2.748, 1.236], [9.149, 8.694, 7.167], [3.287, 1.144, 4.905], [8.388, 10.178, 4.572], [7.667, 4.89, 9.286], [5.535, 5.863, 1.134], [0.667, 0.887, 3.41], [6.952, 6.496, 6.495], [6.467, 3.607, 2.877], [9.744, 2.748, 9.223], [0.988, 6.968, 6.436], [4.496, 2.169, 7.461], [5.275, 5.094, 8.501]]}}, "run_times": ["a learned potential's quench at 7 K/ps in LAMMPS, 4 melts to a run, 4 runs (397 to 402 atoms): 5,108 to 6,185 s each on 4 vCPUs (AMD EPYC).", "a learned potential's quench of 6 small cells in LAMMPS (82 atoms): 358 s on 4 vCPUs (AMD EPYC).", "r²SCAN relaxation, 6 runs (82 atoms): 38 to 91 s each on 16 vCPUs (AMD EPYC, Intel Xeon).", "r²SCAN single point, 6 runs (82 atoms): 8 to 13 s each on 16 vCPUs (AMD EPYC).", "HSE06 single point, 6 runs (82 atoms): 16 to 39 s each on 16 vCPUs (AMD EPYC, Intel Xeon)."]}